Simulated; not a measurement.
{"material": "P-3m1 Ho₂O₂Se(01-11) on R-3 MgTiO₃(01-12)", "family": "junctions of semiconductors and insulators", "design": {"substrate": "MgTiO3", "film": "Ho2O2Se", "fit": 1}, "method": "One abrupt interface between two stoichiometric slabs in vacuum, at 0 K, with the film strained to the substrate. Each crystal was relaxed beforehand in r²SCAN+rVV10 in VASP. The learned potential PET-MAD ranked its faces and endings, and with D3 chose the arrangement, and but for a ferromagnet set the film's thinning and inner displacements and each slab's far face, which DFT holds as they are. r²SCAN+rVV10 in our DFT code (PAW, 480 eV, dipole correction) relaxed up to 6 Å on each side of the interface, and the same atoms of each slab alone, for up to three pairs of endings. The values are those of the pair with the highest work of separation less what its two cuts cost in the potential. Band edges are those of the unstrained bulk crystals in HSE06, plus any spin–orbit shift from r²SCAN in VASP, lined up by the atoms' potentials in each slab's middle, and followed to the interface along any field there.", "check_against_measurements": {"summary": "The valence offsets were compared with published measurements on 103 pairs, whatever face was measured, and the conduction offsets on 40, many of them derived from measured gaps. They were 0.91 and 0.93 eV off (root mean square). Half of the valence offsets were within 0.38 eV, but 19 missed by over 1 eV, and the worst by 3.9 eV. Sorted afterwards, those with a face that is said to be made neutral by a partly filled plane, or with a warning of a field, did no better than predicting no change, and those with a gap of over 6 eV were about 1.2 eV off. The work and the dipole are unchecked. About a fifth of the library was added after this comparison: most of its magnets, ordered alloys and semimetals, every crystal of over 24 atoms, and those with Pr, Nd or a noble gas.", "properties": {"valence offset": {"bar": "missed, with a mean error in a change of 0.92 eV, against a bar of 0.35 and 1.76 for predicting no change", "least_change_taken_as_resolved": "0.95 eV"}, "conduction offset": {"bar": "missed, with a mean error in a change of 0.70 eV, against a bar of 0.35 and 1.42 for predicting no change", "least_change_taken_as_resolved": "0.95 eV"}}}, "known_limit": "Where our DFT code holds a lanthanide's 4f shell in the core, it uses pslibrary's PAW files with an added f projector. That projector was set by agreement with VASP, so a repeat in VASP isn't wholly independent. Our DFT code often warns that a k-mesh, which is shifted off Γ, lacks the crystal's symmetry. For 107 bulk crystals with that warning, the HSE06 gaps were within 0.1 eV of VASP's. Its effect on the slabs is untested.", "warnings": ["The 4f electrons of Ho are held in the core, as for a trivalent atom.", "Nothing tests whether the two crystals would react, or whether this interface could be grown. Other faces, endings or oxygen contents can give very different values."], "substrate": {"formula": "MgTiO3", "space_group": "R-3", "lattice_lengths_A": [5.045, 5.045, 13.805], "face": "(01-12)", "cells_in_the_ending": 1, "outer_planes_before_relaxing": "O₂, MgTi at 0.4 Å, O₂ at 1.2 Å, MgTiO at 2.1 Å", "hse06_gap_eV": 5.27, "spin_orbit_coupling_included": false, "bare_ionisation_energy_eV": 7.64, "bare_electron_affinity_eV": 2.37}, "film": {"formula": "Ho2O2Se", "space_group": "P-3m1", "lattice_lengths_A": [3.79, 3.79, 6.744], "face": "(01-11)", "cells_in_the_ending": 1, "outer_planes_before_relaxing": "O, Ho₂Se at 0.9 Å, O at 1.7 Å, O at 3.0 Å", "hse06_gap_eV": 2.96, "spin_orbit_coupling_included": true, "bare_ionisation_energy_eV": 5.32, "bare_electron_affinity_eV": 2.35}, "fit": "3 cells of Ho₂O₂Se(01-11) on 3 of MgTiO₃(01-12), with [1-213] along [20-2-1], in 82.4 Å² and 255 atoms; the film is strained by +0.9% and −4.2% in the plane and +1.1% along its normal", "values": {"valence_offset_eV": 2.54, "conduction_offset_eV": 0.23, "work_of_separation_J_per_m2": 1.14, "shortest_distance_across_A": 2.01, "interface_dipole_eV": 0.22, "alignment": "staggered (type II), with the lower conduction edge in MgTiO₃ and the higher valence edge in Ho₂O₂Se"}, "standard_errors": {}, "definitions": {"valence_offset_eV": "The film's valence edge less the substrate's.", "conduction_offset_eV": "The film's conduction edge less the substrate's.", "work_of_separation_J_per_m2": "The energy to part the interface into two relaxed slabs, with the film still strained.", "shortest_distance_across_A": "The shortest distance between an atom of the substrate and one of the film.", "interface_dipole_eV": "How far joining raises the film's levels against the substrate's, from where a common vacuum level puts them."}, "search": ["the learned potential PET-MAD, with D3's dispersion, relaxed 32 placings, and has a work of separation of 1.20 J/m² for this one", "MgTiO₃ ends, before relaxing and in one cell of its face, in O₂, MgTi at 0.4 Å, O₂ at 1.2 Å, MgTiO at 2.1 Å", "Ho₂O₂Se ends, before relaxing and in one cell of its face, in O, Ho₂Se at 0.9 Å, O at 1.7 Å, O at 3.0 Å", "the potential has no spin, and was given Y in place of Ho"], "other_endings": [], "bonding": "shortest distance across 2.01 Å (O–Mg, the film's atom first); contacts within 1.17 times their covalent radii and 0.7 Å of both atoms' shortest: O–Mg 1.2 per nm² at 2.01 Å, O–Ti 2.4 per nm² at 2.04–2.05 Å, Ho–O 4.9 per nm² at 2.26–2.53 Å, Se–Mg 2.4 per nm² at 2.80–2.93 Å, Se–Ti 1.2 per nm² at 2.92 Å", "structure": {"cell_A": [[5.045, 5.446, 0.0], [-10.089, 5.446, 0.0], [0.0, 0.0, 51.2]], "symbols": "O O Ti Mg O O Mg Ti O O O O Ti Mg O O Mg Ti O O O O Ti Mg O O Mg Ti O O O O Ti Mg O O Mg Ti O O O O Ti Mg O O Mg Ti O O O O Ti Mg O O Mg Ti O O O O Ti Mg O O Mg Ti O O O O Ti Mg O O Mg Ti O O O O Ti Mg O O Mg Ti O O O O Ti Mg O O Mg Ti O O O O Ti Mg O O Mg Ti O O O O Ti Mg O O Mg Ti O O O O Ti Mg O O Mg Ti O O O O Ti Mg O O Mg Ti O O O O Ti Mg O O Mg Ti O O O Ho Se Ho O O Ho Se Ho O O Ho Se Ho O O Ho Se Ho O O Ho Se Ho O O Ho Se Ho O O Ho Se Ho O O Ho Se Ho O O Ho Se Ho O O Ho Se Ho O O Ho Se Ho O O Ho Se Ho O O Ho Se Ho O O Ho Se Ho O O Ho Se Ho O O Ho Se Ho O O Ho Se Ho O O Ho Se Ho O O Ho Se Ho O O Ho Se Ho O O Ho Se Ho O", "substrate_atoms": 150, "positions_from_the_learned_potential_A": [[-5.75, 3.89, 6.51], [-1.61, 6.54, 6.63], [-5.23, 5.52, 7.03], [-2.39, 8.4, 6.94], [-3.98, 7.09, 7.5], [-3.46, 9.97, 7.65], [-4.98, 8.6, 8.4], [-2.63, 6.0, 8.38], [-5.89, 5.25, 8.75], [-1.81, 7.92, 8.88], [-3.24, 6.11, 10.14], [-4.2, 8.79, 10.28], [-2.51, 8.04, 10.57], [-5.05, 5.29, 10.59], [-6.58, 4.0, 11.31], [-0.98, 6.88, 11.4], [-2.52, 5.58, 12.12], [-5.04, 2.84, 12.13], [-3.36, 7.52, 12.42], [-4.35, 10.22, 12.53], [-0.7, 8.43, 13.86], [-1.68, 5.69, 13.97], [-5.04, 10.37, 14.26], [-2.52, 7.63, 14.27], [-4.06, 6.33, 14.99], [-3.51, 9.21, 15.09], [-5.04, 7.91, 15.81], [-7.57, 5.18, 15.82], [-5.89, 4.41, 16.11], [-1.83, 7.11, 16.22], [-8.26, 5.33, 17.55], [-4.2, 8.02, 17.66], [-2.52, 7.26, 17.95], [-5.04, 4.52, 17.96], [-1.54, 8.65, 18.69], [-0.98, 6.11, 18.78], [-7.57, 4.79, 19.49], [0.01, 7.5, 19.52], [-3.39, 6.74, 19.78], [-4.38, 9.44, 19.89], [-0.68, 7.59, 21.25], [-6.77, 4.83, 21.36], [-5.01, 9.52, 21.62], [-2.59, 6.89, 21.61], [-4.15, 5.53, 22.34], [-3.65, 8.38, 22.36], [-5.24, 7.01, 23.1], [-7.6, 4.36, 23.18], [-6.0, 3.54, 23.5], [-2.03, 6.32, 23.52], [-5.75, 9.34, 6.51], [-6.65, 6.54, 6.63], [4.86, 5.52, 7.03], [2.65, 2.95, 6.94], [1.06, 1.64, 7.5], [1.58, 4.52, 7.65], [0.07, 3.15, 8.4], [-7.67, 6.0, 8.38], [4.2, 5.25, 8.75], [-6.85, 7.92, 8.88], [-8.28, 6.11, 10.14], [0.85, 3.35, 10.28], [-7.55, 8.04, 10.57], [-5.05, 10.73, 10.59], [3.51, 4.0, 11.31], [-6.03, 6.88, 11.4], [-7.57, 5.58, 12.12], [-5.04, 8.29, 12.13], [1.68, 2.08, 12.42], [0.7, 4.78, 12.53], [-5.74, 8.43, 13.86], [-6.73, 5.69, 13.97], [0.0, 4.92, 14.26], [-7.57, 7.63, 14.27], [-9.11, 6.33, 14.99], [1.54, 3.77, 15.09], [0.0, 2.47, 15.81], [2.52, 5.18, 15.82], [-5.89, 9.86, 16.11], [-6.87, 7.11, 16.22], [1.83, 5.33, 17.55], [0.84, 2.58, 17.66], [-7.57, 7.26, 17.95], [-5.04, 9.97, 17.96], [-6.59, 8.66, 18.68], [-6.04, 6.09, 18.77], [2.55, 4.83, 19.53], [-5.07, 7.49, 19.49], [-8.42, 6.74, 19.78], [0.73, 4.04, 19.91], [-5.83, 7.61, 21.19], [3.37, 4.95, 21.44], [0.21, 4.16, 21.69], [-7.63, 6.83, 21.63], [-9.17, 5.53, 22.34], [1.61, 3.08, 22.44], [0.14, 1.81, 23.09], [2.75, 4.7, 23.28], [-5.96, 8.93, 23.52], [-7.08, 6.04, 23.72], [-0.71, 3.89, 6.51], [-1.61, 1.09, 6.63], [-0.19, 5.52, 7.03], [-2.39, 2.95, 6.94], [1.06, 7.09, 7.5], [-3.46, 4.52, 7.65], [-4.98, 3.15, 8.4], [2.42, 6.0, 8.38], [-0.84, 5.25, 8.75], [-1.81, 2.48, 8.88], [1.81, 6.11, 10.14], [-4.2, 3.35, 10.28], [-2.51, 2.6, 10.57], [-0.0, 5.29, 10.59], [-1.53, 4.0, 11.31], [-0.98, 1.43, 11.4], [2.52, 5.58, 12.12], [-0.0, 2.84, 12.13], [-3.36, 2.08, 12.42], [-4.35, 4.78, 12.53], [-0.7, 2.99, 13.86], [3.36, 5.69, 13.97], [-5.04, 4.92, 14.26], [-2.52, 2.19, 14.27], [0.98, 6.33, 14.99], [-3.51, 3.77, 15.09], [0.0, 7.91, 15.81], [-2.52, 5.18, 15.82], [-0.84, 4.41, 16.11], [-1.83, 1.67, 16.22], [-3.22, 5.33, 17.55], [-4.2, 2.58, 17.66], [-2.52, 1.81, 17.95], [-0.0, 4.52, 17.96], [-1.53, 3.22, 18.68], [-0.99, 0.66, 18.79], [-2.53, 4.8, 19.49], [0.0, 2.08, 19.49], [1.7, 6.77, 19.85], [-4.35, 3.97, 19.96], [-0.64, 2.26, 21.2], [-1.65, 4.9, 21.32], [-5.07, 4.1, 21.69], [-2.48, 1.55, 21.73], [1.06, 5.61, 22.64], [-3.53, 3.04, 22.67], [-0.14, 7.14, 23.22], [-2.34, 4.53, 23.02], [-0.77, 3.67, 23.35], [-1.54, 0.99, 23.61], [-0.48, 6.81, 44.69], [1.66, 6.76, 44.09], [-4.02, 4.21, 44.26], [-1.37, 5.14, 43.69], [0.75, 5.05, 42.95], [-3.14, 1.81, 41.88], [-4.37, 3.55, 41.11], [-1.7, 4.51, 40.91], [0.99, 5.52, 40.8], [-0.25, 7.26, 40.07], [-4.17, 3.95, 38.81], [-2.04, 3.86, 38.05], [0.63, 4.85, 37.94], [-0.06, 7.65, 37.82], [-2.98, 2.12, 37.07], [-1.84, 4.25, 35.83], [0.28, 4.17, 35.07], [-0.41, 6.97, 34.96], [-2.78, 2.51, 34.84], [-4.01, 4.24, 34.08], [0.48, 4.56, 32.84], [-0.75, 6.3, 32.09], [-3.12, 1.83, 31.97], [-3.82, 4.63, 31.86], [-1.69, 4.55, 31.1], [-0.56, 6.71, 29.86], [1.59, 6.61, 29.14], [-4.18, 3.98, 28.99], [-1.52, 4.96, 28.87], [0.61, 4.84, 28.17], [1.79, 6.97, 26.96], [-4.49, 3.32, 26.21], [-4.98, 6.21, 25.82], [0.72, 5.19, 26.02], [-0.16, 7.01, 25.22], [2.88, 5.0, 44.69], [-5.07, 10.39, 44.09], [-0.66, 2.4, 44.26], [1.99, 3.33, 43.69], [-5.97, 8.68, 42.95], [-9.86, 5.44, 41.88], [-1.01, 1.73, 41.11], [1.66, 2.7, 40.91], [-5.74, 9.15, 40.8], [3.12, 5.45, 40.07], [-0.8, 2.13, 38.81], [1.32, 2.05, 38.05], [-6.09, 8.48, 37.94], [3.3, 5.83, 37.82], [-9.7, 5.75, 37.07], [1.52, 2.44, 35.83], [-6.44, 7.8, 35.07], [2.96, 5.16, 34.96], [0.58, 0.69, 34.84], [-0.65, 2.43, 34.08], [-6.24, 8.19, 32.84], [2.61, 4.48, 32.09], [-9.85, 5.47, 31.97], [-0.45, 2.82, 31.86], [1.68, 2.74, 31.1], [2.82, 4.85, 29.84], [-5.17, 10.26, 29.04], [-0.8, 2.15, 28.94], [1.88, 3.1, 28.85], [-6.1, 8.49, 28.03], [-4.94, 10.65, 26.8], [-1.3, 1.37, 25.95], [-1.93, 4.27, 25.96], [-5.74, 8.91, 25.78], [2.74, 4.9, 25.3], [-3.84, 8.63, 44.69], [-1.7, 8.58, 44.09], [-7.39, 6.03, 44.26], [-4.73, 6.96, 43.69], [-2.61, 6.87, 42.95], [-6.5, 3.63, 41.88], [-7.74, 5.36, 41.11], [-5.06, 6.33, 40.91], [-2.38, 7.33, 40.8], [-3.61, 9.08, 40.07], [-7.53, 5.76, 38.81], [-5.4, 5.68, 38.05], [-2.73, 6.66, 37.94], [-3.42, 9.46, 37.82], [-6.34, 3.94, 37.07], [-5.2, 6.07, 35.83], [-3.08, 5.99, 35.07], [-3.77, 8.79, 34.96], [-6.14, 4.33, 34.84], [-7.38, 6.06, 34.08], [-2.88, 6.38, 32.84], [-4.12, 8.11, 32.09], [-6.49, 3.65, 31.97], [-7.18, 6.45, 31.86], [-5.05, 6.37, 31.1], [-3.93, 8.52, 29.83], [-1.8, 8.44, 29.07], [-7.5, 5.8, 28.95], [-4.8, 6.79, 28.8], [-2.68, 6.72, 28.04], [-1.53, 8.92, 26.85], [-7.73, 5.35, 26.11], [1.33, 2.43, 25.73], [-2.35, 7.22, 25.6], [-3.44, 9.18, 24.89]], "relaxed_positions_A": [[-5.75, 3.89, 6.51], [-1.61, 6.54, 6.63], [-5.23, 5.52, 7.03], [-2.39, 8.4, 6.94], [-3.98, 7.09, 7.5], [-3.46, 9.97, 7.65], [-4.98, 8.6, 8.4], [-2.63, 6.0, 8.38], [-5.89, 5.25, 8.75], [-1.81, 7.92, 8.88], [-3.24, 6.11, 10.14], [-4.2, 8.79, 10.28], [-2.51, 8.04, 10.57], [-5.05, 5.29, 10.59], [-6.58, 4.0, 11.31], [-0.98, 6.88, 11.4], [-2.52, 5.58, 12.12], [-5.04, 2.84, 12.13], [-3.36, 7.52, 12.42], [-4.35, 10.22, 12.53], [-0.7, 8.43, 13.86], [-1.68, 5.69, 13.97], [-5.04, 10.37, 14.26], [-2.52, 7.63, 14.27], [-4.06, 6.33, 14.99], [-3.51, 9.21, 15.09], [-5.04, 7.91, 15.81], [-7.57, 5.18, 15.82], [-5.89, 4.41, 16.11], [-1.83, 7.11, 16.22], [-8.26, 5.33, 17.55], [-4.2, 8.02, 17.66], [-2.52, 7.26, 17.95], [-5.04, 4.52, 17.96], [-1.54, 8.65, 18.7], [-0.98, 6.11, 18.78], [-7.57, 4.79, 19.5], [0.01, 7.5, 19.54], [-3.39, 6.74, 19.78], [-4.38, 9.44, 19.9], [-0.68, 7.59, 21.26], [-6.76, 4.82, 21.37], [-5.0, 9.53, 21.63], [-2.59, 6.89, 21.62], [-4.15, 5.54, 22.36], [-3.65, 8.39, 22.37], [-5.25, 7.01, 23.13], [-7.59, 4.36, 23.2], [-5.99, 3.55, 23.53], [-2.04, 6.33, 23.54], [-5.75, 9.34, 6.51], [-6.65, 6.54, 6.63], [4.86, 5.52, 7.03], [2.65, 2.95, 6.94], [1.06, 1.64, 7.5], [1.58, 4.52, 7.65], [0.07, 3.15, 8.4], [-7.67, 6.0, 8.38], [4.2, 5.25, 8.75], [-6.85, 7.92, 8.88], [-8.28, 6.11, 10.14], [0.85, 3.35, 10.28], [-7.55, 8.04, 10.57], [-5.05, 10.73, 10.59], [3.51, 4.0, 11.31], [-6.03, 6.88, 11.4], [-7.57, 5.58, 12.12], [-5.04, 8.29, 12.13], [1.68, 2.08, 12.42], [0.7, 4.78, 12.53], [-5.74, 8.43, 13.86], [-6.73, 5.69, 13.97], [0.0, 4.92, 14.26], [-7.57, 7.63, 14.27], [-9.11, 6.33, 14.99], [1.54, 3.77, 15.09], [0.0, 2.47, 15.81], [2.52, 5.18, 15.82], [-5.89, 9.86, 16.11], [-6.87, 7.11, 16.22], [1.83, 5.33, 17.55], [0.84, 2.58, 17.66], [-7.57, 7.26, 17.95], [-5.04, 9.97, 17.96], [-6.59, 8.66, 18.68], [-6.04, 6.09, 18.77], [2.56, 4.83, 19.54], [-5.07, 7.49, 19.5], [-8.42, 6.74, 19.78], [0.73, 4.04, 19.92], [-5.84, 7.61, 21.2], [3.37, 4.96, 21.45], [0.21, 4.16, 21.71], [-7.64, 6.82, 21.64], [-9.17, 5.53, 22.35], [1.62, 3.08, 22.45], [0.15, 1.82, 23.12], [2.75, 4.7, 23.29], [-5.96, 8.93, 23.53], [-7.1, 6.04, 23.74], [-0.71, 3.89, 6.51], [-1.61, 1.09, 6.63], [-0.19, 5.52, 7.03], [-2.39, 2.95, 6.94], [1.06, 7.09, 7.5], [-3.46, 4.52, 7.65], [-4.98, 3.15, 8.4], [2.42, 6.0, 8.38], [-0.84, 5.25, 8.75], [-1.81, 2.48, 8.88], [1.81, 6.11, 10.14], [-4.2, 3.35, 10.28], [-2.51, 2.6, 10.57], [-0.0, 5.29, 10.59], [-1.53, 4.0, 11.31], [-0.98, 1.43, 11.4], [2.52, 5.58, 12.12], [0.0, 2.84, 12.13], [-3.36, 2.08, 12.42], [-4.35, 4.78, 12.53], [-0.7, 2.99, 13.86], [3.36, 5.69, 13.97], [-5.04, 4.92, 14.26], [-2.52, 2.19, 14.27], [0.98, 6.33, 14.99], [-3.51, 3.77, 15.09], [0.0, 7.91, 15.81], [-2.52, 5.18, 15.82], [-0.84, 4.41, 16.11], [-1.83, 1.67, 16.22], [-3.22, 5.33, 17.55], [-4.2, 2.58, 17.66], [-2.52, 1.81, 17.95], [0.0, 4.52, 17.96], [-1.54, 3.22, 18.68], [-0.99, 0.66, 18.79], [-2.52, 4.79, 19.51], [0.0, 2.08, 19.5], [1.69, 6.77, 19.86], [-4.35, 3.97, 19.97], [-0.64, 2.26, 21.21], [-1.65, 4.91, 21.34], [-5.05, 4.1, 21.71], [-2.47, 1.56, 21.75], [1.06, 5.61, 22.67], [-3.53, 3.05, 22.68], [-0.14, 7.14, 23.23], [-2.33, 4.54, 23.06], [-0.76, 3.68, 23.35], [-1.55, 1.02, 23.63], [-0.48, 6.82, 44.6], [1.66, 6.77, 44.0], [-4.03, 4.22, 44.17], [-1.37, 5.15, 43.6], [0.75, 5.07, 42.86], [-3.14, 1.82, 41.78], [-4.38, 3.56, 41.02], [-1.7, 4.53, 40.81], [0.98, 5.53, 40.7], [-0.25, 7.28, 39.98], [-4.17, 3.96, 38.72], [-2.04, 3.88, 37.96], [0.63, 4.86, 37.85], [-0.06, 7.66, 37.73], [-2.98, 2.13, 36.97], [-1.84, 4.27, 35.74], [0.28, 4.19, 34.98], [-0.41, 6.98, 34.86], [-2.78, 2.52, 34.75], [-4.02, 4.26, 33.99], [0.48, 4.58, 32.75], [-0.76, 6.31, 32.0], [-3.13, 1.85, 31.88], [-3.82, 4.65, 31.76], [-1.69, 4.57, 31.01], [-0.57, 6.72, 29.8], [1.58, 6.62, 29.08], [-4.17, 3.99, 28.93], [-1.52, 4.98, 28.81], [0.6, 4.85, 28.12], [1.77, 6.98, 26.92], [-4.5, 3.33, 26.18], [-4.99, 6.22, 25.81], [0.72, 5.21, 25.99], [-0.19, 7.01, 25.24], [2.88, 5.01, 44.6], [-5.07, 10.4, 44.0], [-0.66, 2.41, 44.17], [1.99, 3.34, 43.6], [-5.98, 8.7, 42.86], [-9.86, 5.46, 41.78], [-1.01, 1.75, 41.02], [1.66, 2.71, 40.81], [-5.74, 9.16, 40.7], [3.11, 5.46, 39.98], [-0.81, 2.14, 38.72], [1.32, 2.06, 37.96], [-6.1, 8.49, 37.85], [3.3, 5.84, 37.73], [-9.71, 5.76, 36.97], [1.52, 2.45, 35.74], [-6.44, 7.82, 34.98], [2.95, 5.17, 34.86], [0.58, 0.71, 34.75], [-0.65, 2.44, 33.99], [-6.25, 8.21, 32.75], [2.61, 4.5, 32.0], [-9.85, 5.48, 31.88], [-0.46, 2.83, 31.76], [1.67, 2.75, 31.01], [2.81, 4.87, 29.78], [-5.17, 10.27, 29.0], [-0.81, 2.16, 28.88], [1.87, 3.12, 28.78], [-6.09, 8.51, 28.0], [-4.92, 10.66, 26.78], [-1.3, 1.38, 25.96], [-1.94, 4.27, 25.94], [-5.73, 8.93, 25.78], [2.76, 4.92, 25.32], [-3.85, 8.64, 44.6], [-1.71, 8.59, 44.0], [-7.39, 6.04, 44.17], [-4.74, 6.97, 43.6], [-2.61, 6.88, 42.86], [-6.5, 3.64, 41.78], [-7.74, 5.38, 41.02], [-5.07, 6.34, 40.81], [-2.38, 7.34, 40.7], [-3.61, 9.09, 39.98], [-7.53, 5.77, 38.72], [-5.41, 5.69, 37.96], [-2.73, 6.68, 37.85], [-3.43, 9.48, 37.73], [-6.34, 3.95, 36.97], [-5.21, 6.08, 35.74], [-3.08, 6.0, 34.98], [-3.77, 8.8, 34.86], [-6.14, 4.34, 34.75], [-7.38, 6.07, 33.99], [-2.88, 6.39, 32.75], [-4.12, 8.13, 32.0], [-6.49, 3.66, 31.88], [-7.18, 6.46, 31.76], [-5.05, 6.38, 31.01], [-3.93, 8.53, 29.77], [-1.8, 8.45, 29.02], [-7.5, 5.81, 28.9], [-4.8, 6.81, 28.75], [-2.68, 6.74, 28.01], [-1.54, 8.94, 26.83], [-7.74, 5.35, 26.09], [1.33, 2.44, 25.73], [-2.36, 7.24, 25.61], [-3.45, 9.16, 24.91]], "largest_force_eV_per_A": 0.023}, "run_times": ["structure search with the learned potential PET-MAD and D3 (255 atoms): 488 s on 16 vCPUs (AMD EPYC).", "r²SCAN+rVV10 potentials and edges of a bulk crystal in our DFT code, 2 runs (5 to 10 atoms): 5 s each on 16 vCPUs (AMD EPYC).", "HSE06 band edges of a bulk crystal in our DFT code (10 atoms): 7 s on 16 vCPUs (AMD EPYC).", "HSE06 band edges of a bulk crystal in our DFT code (5 atoms): 34 s on 16 vCPUs (AMD EPYC).", "r²SCAN+rVV10 relaxation of a slab in our DFT code, 3 runs (105 to 255 atoms): 78 to 1,524 s each on 16 vCPUs (AMD EPYC, Intel Xeon).", "r²SCAN+rVV10 single point of a slab in our DFT code, 3 runs (105 to 255 atoms): 83 to 516 s each on 16 vCPUs (AMD EPYC, Intel Xeon)."]}